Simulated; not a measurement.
{"reaction": "Cu(dmap)2 + AlI3 → Cu(dmap)I + Al(dmap)I2", "what": "Exchange of ligands in the gas: dmap on Cu changes places with I on the Al of AlI3.", "abbreviations": {"dmap": "1-dimethylamino-2-propoxide, C5H12NO"}, "about": "One reaction of two uncharged molecules in the gas. The first is a precursor for atomic layer or chemical vapour deposition, a fragment of one or the product of its earlier exchanges, and the other a co-reactant, etchant, by-product or radical that it may meet. Such reactions run where doses overlap, and are only analogues of those on a surface. The reaction was listed by rule, so the same pair may react faster in another way, and its molecules may never have been made. Each is taken as a monomer, though some, such as BH3 and many of Al's, dimerise. Formulas show which atoms are joined, and no multiple bonds.", "method": {"program": "PySCF 2.15.1, in Gaussian basis sets with density fitting. Elements beyond Kr have scalar-relativistic core potentials, and lighter ones no relativity.", "search": "The learned potential OrbMol-v2 searched each molecule's shapes, conformers and spins. It sought the path from random guesses with the bonds half made, and by drawing the free molecules together, and followed each saddle down on both sides. Isomers of one complex are taken to interconvert freely.", "structures": "The lowest few forms of each molecule and the lowest path's saddles were relaxed in ωB97X-D3(BJ), in def2-TZVP with def2-SVP on C and H. So were that path's intermediates, and the reactants' complex and the deepest one where the potential binds them by over 34 kJ/mol, in one whole spin. That functional also gave the harmonic vibrations (by finite differences), the dipoles, the Mayer bond orders and the Hirshfeld charges, whose free atoms are spherical, spin-restricted Hartree–Fock ones.", "energies": "Single points on those structures in def2-TZVPD, with no counterpoise correction. ωB97M-V is the main method, and each molecule has the spin that is lowest in it. Open shells are unrestricted, and so is a singlet saddle, pair's complex or molecule with a partly filled d shell, where ωB97X-D3(BJ) finds that lower. Those states were tested for stability only in that functional, from which the others start. The d⁰ molecules of Cr, Ru and Os were tested too, unless a doubt says otherwise, but are taken as open shells only where all four functionals prefer that by 8 kJ/mol or more, since exact exchange favours it. Other singlet molecules are restricted and untested. r²SCAN has no exact exchange, and usually puts barriers too low. Spin–orbit coupling is left out, but for the levels of free O, OH and halogen atoms, which are from separate first-order PBE0 runs in our DFT code.", "thermal_terms": "Ideal gases at 1 bar, of rigid rotors with unscaled harmonic vibrations, each in one conformer. The entropy of modes under about 100 cm⁻¹ is damped by Grimme's formula. All the methods share these terms."}, "known_errors": ["Against measurements on small molecules, ωB97M-V missed three of our five marks. Its reaction enthalpies are off by 7 kJ/mol on average (8%) in 27 cases with no transition metal, which passed, and by 20 (24%) in 14 with one, which missed. Its 16 rates of abstraction are off threefold on average, which passed. Its 12 other rates are off twentyfold, and their changes between like cases by 106%, which missed. The worst are its only two of transition metals: Ti(NMe2)4 with NH3 is ten million times too slow, for no known reason, and Fe(CO)4 with H2, which changes spin, 20,000 times too fast. Its 20 activation energies are off by 7 kJ/mol (42%), which missed. In that order CCSD(T), which lacks that Ti case, is off by 6%, 16%, elevenfold, eightfold and 21%. Four more cases have no calculated rate. Nearly all the rates are of silanes and germanes, and none is of Mo, W, Ru, Rh or Ir, nor of an exchange between centres, a silylation, an addition to an oxo or a transfer of O.", "In 47 random cases with a rate, most of them small, a separate search from other random starts gave one over ten times higher in 1 (2%), by 300,000 times, and over ten times lower in 2.", "DFT refines only the potential's lowest saddle for a stage, unless that fails. "], "molecules": {"Cu(dmap)2": {"spin": "doublet", "reacting_bonds": ["Cu–O 1.88 Å, order 0.75; summed over that group's 2 donor atoms, 1.17"], "charges_e": ["Cu +0.57"], "dipole_D": 0.18, "symmetry_number": 2}, "AlI3": {"spin": "singlet", "reacting_bonds": ["Al–I 2.43 Å, order 1.29"], "charges_e": ["Al +0.35"], "dipole_D": 0.01, "symmetry_number": 6}, "Cu(dmap)I": {"spin": "doublet", "reacting_bonds": ["Cu–I 2.44 Å, order 1.02"], "charges_e": ["Cu +0.52"], "dipole_D": 6.68, "symmetry_number": 1}, "Al(dmap)I2": {"spin": "singlet", "reacting_bonds": ["Al–O 1.73 Å, order 1.09; summed over that group's 2 donor atoms, 1.68"], "charges_e": ["Al +0.36"], "dipole_D": 7.04, "symmetry_number": 1}}, "reaction_enthalpy_at_298_K_kJ_mol": {"ωB97M-V": -151.0, "PW6B95-D3(BJ)": -151.5, "PBE0-D3(BJ)": -150.0, "r²SCAN-D4": -143.0, "range": "8.5 kJ/mol, 6% of their mean size", "signs": "agree"}, "of_which_zero_point_kJ_mol": 5.3, "reaction_entropy_at_298_K_J_mol_K": 18.1, "ωB97M-V_reaction_free_energy_at_1_bar_kJ_mol": {"100 °C": -157.8, "200 °C": -159.6, "300 °C": -161.4, "400 °C": -163.2}, "paths": [{"whole_spin": "doublet", "tries": 234, "path": "The lowest that one search found, which DFT didn't confirm whole, so it has no rate. A lower one may exist.", "another_search": "Those tries were in two searches, of which the other gave a path that DFT didn't confirm whole.", "stages": [{"no_saddle_in_DFT": "The potential has one between the reactants' complex and the products' complex. Its run crashed, or ran out of time or memory."}], "lowest_complexes_found": [{"what": "the products' complex", "enthalpy_over_the_free_reactants_at_298_K_kJ_mol": {"ωB97M-V": -357.2, "PW6B95-D3(BJ)": -358.9, "PBE0-D3(BJ)": -348.9, "r²SCAN-D4": -331.6, "range": "27.3 kJ/mol, 8% of their mean size", "signs": "agree"}, "entropy_at_298_K_J_mol_K": -210.7, "parting": ["Cu–O 1.94 Å, order 0.42", "Al–I 4.96 Å, order 0.00"], "forming": ["Cu–I 2.50 Å, order 0.96", "Al–O 1.82 Å, order 0.67; summed over that group's 2 donor atoms, 1.16"], "other_bonds_between_the_two": ["O–Al 1.85 Å, order 0.61"], "charge_on_the_first_reactants_atoms_e": 0.52, "spin_on_them": 0.87}, {"what": "the reactants' complex", "enthalpy_over_the_free_reactants_at_298_K_kJ_mol": {"ωB97M-V": -246.5, "PW6B95-D3(BJ)": -246.3, "PBE0-D3(BJ)": -242.8, "r²SCAN-D4": -227.3, "range": "19.2 kJ/mol, 8% of their mean size", "signs": "agree"}, "entropy_at_298_K_J_mol_K": -206.4, "parting": ["Cu–O 2.03 Å, order 0.37; summed over that group's 2 donor atoms, 0.78", "Al–I 2.52 Å, order 0.95"], "forming": ["Cu–I 2.97 Å, order 0.26", "Al–O 1.78 Å, order 0.77"], "charge_on_the_first_reactants_atoms_e": 0.29, "spin_on_them": 1.0}]}], "notes_on_the_results": {"doubts": ["At 100 °C and 1 bar a complex's free energy in ωB97M-V is 120 kJ/mol under both the free reactants' and the products'. So once collisions have cooled it the pair can be held there."]}, "run_times": ["search over shapes, conformers and spins, with the learned potential OrbMol-v2 (39 atoms): 197 s on 16 vCPUs (AMD EPYC).", "ωB97X-D3(BJ) relaxations and vibrations, and single points in four functionals, in PySCF (39 atoms): 6,426 s on 32 vCPUs (AMD EPYC).", "search over shapes, conformers and spins, with the learned potential OrbMol-v2, 3 runs (4 to 22 atoms): 13 to 92 s each on 4 vCPUs (AMD EPYC).", "ωB97X-D3(BJ) relaxations and vibrations, and single points in four functionals, in PySCF, 2 runs (4 to 21 atoms): 127 to 4,242 s each on 8 vCPUs (AMD EPYC).", "ωB97X-D3(BJ) relaxations and vibrations, and single points in four functionals, in PySCF (22 atoms): 1,330 s on 16 vCPUs (AMD EPYC).", "search for a reaction's path, with the learned potential OrbMol-v2 (43 atoms): 6,007 s on 16 vCPUs (AMD EPYC).", "a saddle search in PySCF, with no result as it passed its time limit, 2 runs: 60,004 s each on 32 vCPUs (AMD EPYC).", "a saddle search in PySCF, with no result as it passed its time limit, 2 runs: 60,004 s each on 60 vCPUs (AMD EPYC, Intel Xeon).", "ωB97X-D3(BJ) relaxation of a complex, its vibrations, and single points in four functionals, in PySCF, 4 runs (43 atoms): 34,544 to 56,679 s each on 32 vCPUs (AMD EPYC).", "search for a reaction's path, with the learned potential OrbMol-v2 (43 atoms): 3,515 s on 32 vCPUs (AMD EPYC)."]}